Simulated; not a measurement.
{"material": "Pca2₁ ZrO₂(100) on I4/mmm CaO₂(001)", "family": "junctions of semiconductors and insulators", "design": {"substrate": "CaO2", "film": "ZrO2 Pca2_1", "fit": 1}, "method": "One abrupt interface between two stoichiometric slabs in vacuum, at 0 K, with the film strained to the substrate. Indices are on the axes of each space group's standard setting. Each crystal was relaxed beforehand in r²SCAN+rVV10 in VASP. The learned potential PET-MAD ranked its faces and endings, and with D3 chose the arrangement, and but for magnetic metals and some other magnets set the film's thinning and inner displacements and each slab's far face, which DFT holds as they are. r²SCAN+rVV10 in our DFT code (PAW, 480 eV, dipole correction) relaxed up to 6 Å on each side of the interface, and the same atoms of each slab alone, for up to three pairs of endings. The values are those of the pair with the highest work of separation less the cost of its two cuts, which is the potential's less what the bare slabs gain in DFT. Band edges are those of the unstrained bulk crystals in HSE06, plus any spin–orbit shift, lined up by the atoms' potentials in each slab's middle, and followed to the interface along any field there. The spin–orbit shifts of ZrO₂ are from r²SCAN in VASP.", "check_against_measurements": {"summary": "The valence offsets were compared with published measurements on 103 pairs, whatever face was measured, and the conduction offsets on 40, many of them derived from measured gaps. They were 0.91 and 0.93 eV off (root mean square). Half of the valence offsets were within 0.38 eV, but 19 missed by over 1 eV, and the worst by 3.9 eV. Sorted afterwards, those with a face that is said to be made neutral by a partly filled plane, or with a warning of a field, did no better than predicting no change, and those with a gap of over 6 eV were about 1.2 eV off. The work and the dipole are unchecked. About a fifth of the library was added after this comparison: most of its magnets, ordered alloys and semimetals, every crystal of over 24 atoms, and those with Pr, Nd or a noble gas.", "properties": {"valence offset": {"bar": "missed, with a mean error in a change of 0.92 eV, against a bar of 0.35 and 1.76 for predicting no change", "least_change_taken_as_resolved": "0.95 eV"}, "conduction offset": {"bar": "missed, with a mean error in a change of 0.70 eV, against a bar of 0.35 and 1.42 for predicting no change", "least_change_taken_as_resolved": "0.95 eV"}}}, "known_limit": "Our DFT code often warns that a k-mesh, which is shifted off Γ, lacks the crystal's symmetry. For 107 bulk crystals with that warning, the HSE06 gaps were within 0.1 eV of VASP's. Its effect on the slabs is untested.", "warnings": ["Nothing tests how far the two crystals would react in time, or whether this interface could be grown. Other faces, endings or oxygen contents can give very different values."], "caution": "Some of these results are doubtful; see the notes after them.", "substrate": {"formula": "CaO2", "space_group": "I4/mmm", "lattice_lengths_A": [3.273, 3.273, 6.634], "face": "(001)", "cells_in_the_ending": 1, "outer_planes_before_relaxing": "O, Ca at 0.8 Å, O at 1.5 Å", "on_the_relaxed_bare_face": "each element's outermost atom lies at a depth of 0.0 Å for O and 0.8 Å for Ca", "hse06_gap_eV": 5.02, "r2scan_rvv10_gap_without_spin_orbit_coupling_eV": 3.51, "spin_orbit_coupling_included": false, "bare_ionisation_energy_eV": 6.45, "bare_electron_affinity_eV": 1.43}, "film": {"formula": "ZrO2", "space_group": "Pca2_1", "lattice_lengths_A": [5.272, 5.064, 5.085], "face": "(100)", "cells_in_the_ending": 1, "outer_planes_before_relaxing": "O, O at 0.5 Å, Zr at 1.1 Å, Zr at 1.4 Å (the cut goes through a plane of O₂, and leaves it partly filled, with O)", "on_the_relaxed_bare_face": "each element's outermost atom lies at a depth of 0.0 Å for O and 0.9 Å for Zr", "note": "The lattice lengths are the unstrained crystal's, and the bare levels the strained film's.", "hse06_gap_eV": 5.5, "r2scan_rvv10_gap_without_spin_orbit_coupling_eV": 4.39, "spin_orbit_coupling_included": true, "bare_ionisation_energy_eV": 8.51, "bare_electron_affinity_eV": 3.01}, "fit": "2 cells of ZrO₂(100) on 5 of CaO₂(001), with [01-1] along [120], in 53.6 Å² and 174 atoms; the film is strained by +2.2% and +1.8% in the plane and −1.2% along its normal", "values": {"valence_offset_eV": -0.76, "conduction_offset_eV": -0.28, "work_of_separation_J_per_m2": 0.8, "shortest_distance_across_A": 2.15, "interface_dipole_eV": 1.3, "alignment": "staggered (type II), with the lower conduction edge in ZrO₂ and the higher valence edge in CaO₂"}, "standard_errors": {}, "definitions": {"valence_offset_eV": "The film's valence edge less the substrate's.", "conduction_offset_eV": "The film's conduction edge less the substrate's.", "work_of_separation_J_per_m2": "The energy to part the interface into two relaxed slabs, with the film still strained.", "shortest_distance_across_A": "The shortest distance between an atom of the substrate and one of the film.", "interface_dipole_eV": "How far joining raises the film's levels against the substrate's, from where a common vacuum level puts them."}, "search": ["the learned potential PET-MAD, with D3's dispersion, relaxed 32 placings, and has a work of separation of 0.77 J/m² for this one", "CaO₂ ends, before relaxing and in one cell of its face, in O, Ca at 0.8 Å, O at 1.5 Å", "ZrO₂ ends, before relaxing and in one cell of its face, in O, O at 0.5 Å, Zr at 1.1 Å, Zr at 1.4 Å (the cut goes through a plane of O₂, and leaves it partly filled, with O)"], "other_endings": [], "bonding": "shortest distance across 2.15 Å (Zr–O, the film's atom first); contacts within 1.17 times their covalent radii and 0.7 Å of both atoms' shortest: Zr–O 3.7 per nm² at 2.15–2.65 Å, O–Ca 7.5 per nm² at 2.37–2.48 Å", "structure": {"cell_A": [[3.273, 6.546, 0.0], [-6.546, 3.273, 0.0], [0.0, 0.0, 51.2]], "symbols": "O Ca O O Ca O O Ca O O Ca O O Ca O O Ca O O Ca O O Ca O O Ca O O Ca O O Ca O O Ca O O Ca O O Ca O O Ca O O Ca O O Ca O O Ca O O Ca O O Ca O O Ca O O Ca O O Ca O O Ca O O Ca O O Ca O O Ca O O Ca O O Ca O O Ca O O O Zr Zr O O O O Zr Zr O O O O Zr Zr O O O O Zr Zr O O O O Zr Zr O O O O Zr Zr O O O O Zr Zr O O O O Zr Zr O O O O Zr Zr O O O O Zr Zr O O O O Zr Zr O O O O Zr Zr O O O O Zr Zr O O O O Zr Zr O O", "substrate_atoms": 90, "positions_from_the_learned_potential_A": [[-3.28, 3.26, 6.86], [-1.64, 4.9, 7.69], [-3.27, 3.27, 8.37], [-1.65, 4.91, 10.23], [-3.28, 3.27, 10.99], [-1.64, 4.91, 11.72], [-3.27, 3.27, 13.54], [-1.64, 4.91, 14.29], [-3.27, 3.27, 15.04], [-1.64, 4.91, 16.85], [-3.27, 3.27, 17.6], [-1.64, 4.91, 18.36], [-3.27, 3.27, 20.17], [-1.64, 4.89, 20.96], [-3.26, 3.26, 21.67], [-1.36, 5.04, 23.41], [-3.33, 3.19, 24.42], [-1.78, 4.85, 24.83], [-3.28, 6.54, 6.86], [-1.64, 8.18, 7.69], [-3.27, 6.54, 8.37], [-1.65, 8.19, 10.23], [-3.28, 6.55, 10.99], [-1.64, 8.18, 11.72], [-3.27, 6.55, 13.54], [-1.64, 8.18, 14.29], [-3.27, 6.55, 15.04], [-1.64, 8.18, 16.85], [-3.27, 6.55, 17.6], [-1.64, 8.18, 18.36], [-3.27, 6.55, 20.17], [-1.64, 8.18, 20.97], [-3.36, 6.58, 21.65], [-1.82, 8.28, 23.44], [-3.22, 6.47, 23.95], [-1.75, 8.12, 24.92], [-3.28, 9.81, 6.86], [-4.91, 4.9, 7.69], [-3.27, 9.81, 8.37], [-4.92, 4.91, 10.23], [3.26, 6.55, 10.99], [-4.91, 4.91, 11.72], [0.0, 0.0, 13.54], [-4.91, 4.91, 14.29], [0.0, 0.0, 15.04], [-4.91, 4.91, 16.85], [0.0, 0.0, 17.6], [-4.91, 4.91, 18.36], [0.0, 0.0, 20.17], [-4.94, 4.88, 20.95], [3.19, 6.5, 21.67], [-4.69, 4.73, 23.45], [0.03, 0.09, 24.49], [-4.97, 5.1, 24.89], [-0.0, 3.26, 6.86], [1.63, 4.9, 7.69], [-0.0, 3.27, 8.37], [1.62, 4.91, 10.23], [-0.01, 3.27, 10.99], [1.64, 4.91, 11.72], [0.0, 3.27, 13.54], [1.64, 4.91, 14.29], [0.0, 3.27, 15.04], [1.64, 4.91, 16.85], [0.0, 3.27, 17.6], [1.64, 4.91, 18.36], [0.0, 3.27, 20.17], [1.61, 4.92, 20.73], [0.03, 3.24, 21.68], [1.69, 4.97, 24.33], [-0.05, 3.32, 24.38], [1.14, 5.08, 25.7], [-0.0, 6.54, 6.86], [-1.64, 1.63, 7.69], [-0.0, 6.54, 8.37], [-1.65, 1.64, 10.23], [-0.01, 6.55, 10.99], [-1.64, 1.64, 11.72], [0.0, 6.55, 13.54], [-1.64, 1.64, 14.29], [0.0, 6.55, 15.04], [-1.64, 1.64, 16.85], [0.0, 6.55, 17.6], [-1.64, 1.64, 18.36], [0.0, 6.55, 20.17], [-1.65, 1.62, 20.92], [0.0, 6.5, 21.67], [-1.65, 1.66, 23.69], [-0.11, 6.62, 24.49], [-1.73, 1.59, 25.19], [-4.57, 2.93, 44.34], [-1.43, 1.29, 44.16], [-0.49, 3.01, 43.4], [1.11, 6.2, 43.27], [0.91, 1.85, 42.57], [-2.12, 3.69, 42.35], [0.32, 4.48, 41.77], [-1.62, 0.98, 41.46], [-6.22, 3.7, 40.85], [-3.01, 2.16, 40.58], [0.57, 2.26, 39.97], [2.69, 5.54, 39.59], [-4.68, 3.09, 39.24], [-1.96, 1.45, 38.8], [-0.53, 3.01, 38.25], [1.16, 6.13, 37.94], [0.72, 1.61, 37.39], [-2.1, 3.58, 36.89], [0.36, 4.4, 36.7], [1.54, 7.34, 36.2], [-6.21, 3.67, 35.65], [-2.99, 2.19, 35.33], [0.5, 2.27, 34.79], [2.68, 5.56, 34.29], [-4.68, 3.1, 34.09], [-1.96, 1.45, 33.59], [-0.53, 3.01, 33.05], [1.16, 6.13, 32.73], [0.72, 1.61, 32.18], [-2.12, 3.6, 31.77], [0.36, 4.36, 31.39], [1.54, 7.37, 30.97], [-6.23, 3.6, 30.47], [-3.04, 2.18, 30.18], [0.76, 2.08, 29.39], [2.56, 5.5, 29.16], [-4.75, 3.04, 28.92], [-1.96, 1.53, 28.32], [-1.39, 3.36, 27.58], [1.21, 6.18, 27.56], [0.25, 2.66, 26.73], [-3.17, 3.81, 26.73], [0.34, 4.57, 44.34], [-3.07, 6.2, 44.16], [-2.13, 7.92, 43.4], [-3.8, 4.56, 43.27], [-0.72, 6.76, 42.57], [-3.75, 8.6, 42.35], [-4.59, 2.84, 41.77], [-3.25, 5.89, 41.46], [-1.31, 5.34, 40.85], [1.9, 3.8, 40.58], [-1.07, 7.17, 39.97], [-2.22, 3.9, 39.59], [0.23, 4.73, 39.24], [-3.6, 6.36, 38.8], [-2.17, 7.92, 38.25], [-3.75, 4.49, 37.94], [-0.92, 6.52, 37.39], [-3.73, 8.49, 36.89], [-4.55, 2.76, 36.7], [-3.37, 5.7, 36.2], [-1.3, 5.31, 35.65], [-4.62, 7.1, 35.33], [-1.14, 7.18, 34.79], [-2.23, 3.92, 34.29], [0.23, 4.74, 34.09], [-3.6, 6.36, 33.59], [-2.17, 7.92, 33.05], [-3.75, 4.49, 32.73], [-0.92, 6.52, 32.18], [-3.74, 8.52, 31.73], [-4.56, 2.74, 31.52], [-3.36, 5.77, 30.96], [-1.3, 5.32, 30.44], [1.87, 3.74, 30.03], [-1.19, 7.18, 29.58], [-2.24, 3.86, 29.34], [0.07, 4.8, 28.66], [-3.67, 6.44, 28.08], [-2.17, 7.86, 27.83], [-4.89, 4.69, 27.52], [-0.66, 6.87, 26.91], [-3.07, 9.59, 26.88]], "relaxed_positions_A": [[-3.28, 3.26, 6.86], [-1.64, 4.9, 7.69], [-3.27, 3.27, 8.37], [-1.65, 4.91, 10.23], [-3.28, 3.27, 10.99], [-1.64, 4.91, 11.72], [-3.27, 3.27, 13.54], [-1.64, 4.91, 14.29], [-3.27, 3.27, 15.04], [-1.64, 4.91, 16.85], [-3.27, 3.27, 17.6], [-1.64, 4.91, 18.36], [-3.27, 3.27, 20.17], [-1.64, 4.89, 20.97], [-3.26, 3.26, 21.67], [-1.35, 5.04, 23.4], [-3.33, 3.19, 24.43], [-1.79, 4.84, 24.82], [-3.28, 6.54, 6.86], [-1.64, 8.18, 7.69], [-3.27, 6.54, 8.37], [-1.65, 8.19, 10.23], [-3.28, 6.55, 10.99], [-1.64, 8.18, 11.72], [-3.27, 6.55, 13.54], [-1.64, 8.18, 14.29], [-3.27, 6.55, 15.04], [-1.64, 8.18, 16.85], [-3.27, 6.55, 17.6], [-1.64, 8.18, 18.36], [-3.27, 6.55, 20.17], [-1.63, 8.19, 20.99], [-3.37, 6.6, 21.65], [-1.8, 8.28, 23.44], [-3.22, 6.47, 23.94], [-1.76, 8.11, 24.92], [-3.28, 9.81, 6.86], [-4.91, 4.9, 7.69], [-3.27, 9.81, 8.37], [-4.92, 4.91, 10.23], [3.26, 6.55, 10.99], [-4.91, 4.91, 11.72], [0.0, 0.0, 13.54], [-4.91, 4.91, 14.29], [0.0, 0.0, 15.04], [-4.91, 4.91, 16.85], [0.0, 0.0, 17.6], [-4.91, 4.91, 18.36], [0.0, 0.0, 20.17], [-4.94, 4.88, 20.96], [3.19, 6.51, 21.67], [-4.7, 4.73, 23.45], [0.04, 0.09, 24.48], [-4.95, 5.1, 24.88], [-0.0, 3.26, 6.86], [1.63, 4.9, 7.69], [-0.0, 3.27, 8.37], [1.62, 4.91, 10.23], [-0.01, 3.27, 10.99], [1.64, 4.91, 11.72], [0.0, 3.27, 13.54], [1.64, 4.91, 14.29], [0.0, 3.27, 15.04], [1.64, 4.91, 16.85], [0.0, 3.27, 17.6], [1.64, 4.91, 18.36], [0.0, 3.27, 20.17], [1.61, 4.92, 20.72], [0.02, 3.25, 21.67], [1.7, 4.98, 24.31], [-0.04, 3.32, 24.36], [1.15, 5.08, 25.68], [-0.0, 6.54, 6.86], [-1.64, 1.63, 7.69], [-0.0, 6.54, 8.37], [-1.65, 1.64, 10.23], [-0.01, 6.55, 10.99], [-1.64, 1.64, 11.72], [0.0, 6.55, 13.54], [-1.64, 1.64, 14.29], [0.0, 6.55, 15.04], [-1.64, 1.64, 16.85], [0.0, 6.55, 17.6], [-1.64, 1.64, 18.36], [0.0, 6.55, 20.17], [-1.65, 1.63, 20.93], [0.01, 6.52, 21.67], [-1.64, 1.66, 23.69], [-0.11, 6.62, 24.48], [-1.73, 1.59, 25.2], [-4.58, 2.93, 44.31], [-1.44, 1.3, 44.13], [-0.5, 3.01, 43.38], [1.1, 6.2, 43.24], [0.91, 1.86, 42.55], [-2.12, 3.69, 42.32], [0.32, 4.48, 41.74], [-1.62, 0.98, 41.44], [-6.23, 3.71, 40.82], [-3.02, 2.16, 40.55], [0.56, 2.27, 39.94], [2.69, 5.54, 39.56], [-4.69, 3.09, 39.21], [-1.96, 1.46, 38.77], [-0.54, 3.01, 38.23], [1.15, 6.13, 37.91], [0.71, 1.62, 37.37], [-2.1, 3.58, 36.87], [0.35, 4.4, 36.67], [1.53, 7.35, 36.17], [-6.22, 3.68, 35.62], [-2.99, 2.19, 35.31], [0.49, 2.28, 34.76], [2.68, 5.56, 34.26], [-4.69, 3.1, 34.07], [-1.96, 1.46, 33.57], [-0.54, 3.01, 33.02], [1.15, 6.13, 32.71], [0.71, 1.62, 32.16], [-2.12, 3.6, 31.75], [0.35, 4.37, 31.37], [1.54, 7.37, 30.95], [-6.23, 3.6, 30.44], [-3.05, 2.17, 30.15], [0.75, 2.08, 29.36], [2.56, 5.49, 29.14], [-4.75, 3.04, 28.89], [-1.96, 1.53, 28.29], [-1.38, 3.36, 27.56], [1.22, 6.18, 27.52], [0.26, 2.67, 26.71], [-3.17, 3.81, 26.71], [0.33, 4.57, 44.31], [-3.08, 6.21, 44.13], [-2.13, 7.92, 43.38], [-3.81, 4.56, 43.24], [-0.73, 6.77, 42.55], [-3.76, 8.6, 42.32], [-4.59, 2.85, 41.74], [-3.26, 5.89, 41.44], [-1.32, 5.34, 40.82], [1.89, 3.8, 40.55], [-1.08, 7.18, 39.94], [-2.22, 3.91, 39.56], [0.22, 4.73, 39.21], [-3.6, 6.37, 38.77], [-2.18, 7.92, 38.23], [-3.76, 4.5, 37.91], [-0.92, 6.53, 37.37], [-3.74, 8.49, 36.87], [-4.56, 2.76, 36.67], [-3.38, 5.71, 36.17], [-1.31, 5.32, 35.62], [-4.63, 7.1, 35.31], [-1.15, 7.19, 34.76], [-2.23, 3.92, 34.26], [0.22, 4.74, 34.07], [-3.6, 6.37, 33.57], [-2.18, 7.92, 33.02], [-3.76, 4.5, 32.71], [-0.92, 6.53, 32.16], [-3.75, 8.52, 31.7], [-4.56, 2.75, 31.49], [-3.37, 5.77, 30.93], [-1.31, 5.32, 30.41], [1.85, 3.74, 30.01], [-1.19, 7.18, 29.55], [-2.25, 3.86, 29.31], [0.07, 4.8, 28.64], [-3.67, 6.44, 28.05], [-2.17, 7.86, 27.79], [-4.87, 4.7, 27.5], [-0.65, 6.87, 26.89], [-3.08, 9.59, 26.86]], "largest_force_eV_per_A": 0.033}, "notes_on_the_results": {"warnings": ["ZrO₂'s bare levels, and so the dipole, are those of its partly filled plane, and may be far from a real surface's. So may the line-up, where the crystals hardly bond.", "The joined cell has rearranged, moving an atom of O in ZrO₂ by 1.3 Å, and another search could end elsewhere.", "The comparison with measurements had no search of the whole zone, and took every spin–orbit shift from r²SCAN, so it doesn't test how the edges of CaO₂ are found here."]}, "run_times": ["structure search with the learned potential PET-MAD and D3 (174 atoms): 578 s on 16 vCPUs (AMD EPYC).", "r²SCAN+rVV10 potentials and edges of a bulk crystal in our DFT code, 2 runs (3 to 12 atoms): 4 to 8 s each on 16 vCPUs (AMD EPYC, Intel Xeon).", "HSE06 band edges of a bulk crystal in our DFT code, 2 runs (3 to 12 atoms): 6 to 8 s each on 16 vCPUs (AMD EPYC).", "r²SCAN+rVV10 relaxation of a slab in our DFT code, 3 runs (84 to 174 atoms): 54 to 167 s each on 16 vCPUs (Intel Xeon).", "r²SCAN+rVV10 single point of a slab in our DFT code, 3 runs (84 to 174 atoms): 71 to 276 s each on 16 vCPUs (AMD EPYC, Intel Xeon).", "HSE06 band edges of CaO₂, at listed points and over the zone, in our DFT code (3 atoms): 11 s on 16 vCPUs (AMD EPYC).", "HSE06 band edges of ZrO₂, at listed points and over the zone, in our DFT code (12 atoms): 14 s on 16 vCPUs (AMD EPYC)."]}